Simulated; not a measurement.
{"material": "amorphous Si₈₆Sc₁₄ oxide", "family": "silicate, aluminate and oxynitride glasses", "design": {"Al": 0, "Mg": 0, "Sr": 0, "La": 0, "Y": 0, "Sc": 14, "Ta": 0, "Ti": 0, "nitrogen": 0}, "nominal_atomic_percent": {"Si": 29.35, "Sc": 4.78, "O": 65.87}, "method": "One small cell of this glass, which a learned potential quenched from the melt. r²SCAN in the DFT code relaxed the atoms without spin, in a cell whose volume the potential had set, and HSE06 was run on the result. A gap lies between a cell's highest filled and lowest empty levels at Γ, so tail and defect states count. The formation energy is from the elements' crystals and O₂ and N₂ molecules, with no correction. The quench is many orders of magnitude faster than any real melt's, and the glass has no hydrogen or pores, so a deposited film may be denser or lighter. This composition may crystallise or unmix when it is really melted.", "check_against_measurements": "None of these values has been checked against measurements.", "atoms_in_the_cell": {"O": 54, "Sc": 4, "Si": 24}, "shows_crystalline_order": false, "formation_energy_ev_per_atom": -3.012, "r2scan_gap_ev": 4.846, "hse06_gap_ev": 5.98, "relaxation": {"converged": true, "steps": 10, "energy_change_ev": -0.088, "largest_force_left_ev_per_angstrom": 0.039}, "structure_from_the_learned_potential": {"cubic_cell_side_angstrom": 10.702, "positions_angstrom": {"O": [[3.939, 10.376, 3.337], [3.673, 6.831, 4.366], [4.605, 7.37, 6.75], [0.599, 8.195, 8.178], [6.374, 10.108, 6.185], [4.069, 5.126, 10.294], [1.084, 3.143, 5.165], [2.015, 7.561, 10.355], [4.392, 2.533, 9.856], [4.825, 4.805, 3.144], [0.73, 2.727, 2.623], [10.352, 1.285, 6.237], [2.543, 3.265, 0.917], [6.202, 5.738, 0.975], [2.203, 3.693, 9.088], [7.323, 7.192, 6.471], [8.791, 8.99, 5.144], [7.437, 4.463, 2.98], [0.781, 6.611, 1.676], [7.215, 4.156, 7.106], [4.331, 4.33, 7.043], [5.775, 1.846, 7.424], [8.956, 0.13, 0.307], [1.832, 0.592, 4.755], [3.308, 6.4, 1.827], [10.099, 4.611, 3.755], [10.07, 7.301, 10.309], [4.281, 0.965, 5.621], [8.464, 6.597, 4.097], [0.565, 9.696, 10.446], [2.087, 1.729, 7.124], [10.433, 3.15, 8.289], [6.865, 3.1, 9.506], [7.732, 0.006, 2.616], [5.744, 3.242, 1.287], [6.921, 1.562, 5.004], [9.119, 5.715, 1.574], [0.696, 5.555, 7.977], [1.935, 7.048, 6.259], [2.306, 8.83, 1.975], [10.259, 0.555, 8.749], [6.79, 9.238, 0.623], [9.989, 6.909, 6.236], [6.507, 1.023, 0.347], [4.736, 7.67, 0.048], [2.134, 4.814, 3.571], [4.259, 10.099, 0.678], [6.045, 6.345, 8.957], [2.306, 0.769, 1.722], [8.274, 1.774, 7.693], [5.516, 9.53, 9.023], [3.238, 9.206, 5.571], [0.148, 4.775, 10.427], [0.437, 1.654, 0.231]], "Sc": [[6.094, 8.557, 7.435], [7.997, 10.65, 4.529], [3.735, 2.646, 7.589], [5.833, 5.571, 7.115]], "Si": [[5.872, 0.94, 6.021], [0.62, 8.225, 9.788], [10.385, 0.342, 10.329], [1.191, 1.668, 5.807], [3.306, 10.612, 4.806], [3.217, 10.17, 1.888], [1.496, 2.093, 1.374], [8.63, 7.43, 5.495], [3.309, 3.73, 10.304], [0.649, 4.29, 8.946], [7.521, 10.63, 1.035], [3.462, 5.672, 3.268], [8.796, 5.352, 3.132], [10.357, 6.064, 0.628], [2.164, 7.38, 1.276], [5.91, 2.433, 10.624], [9.869, 1.725, 7.74], [5.312, 6.207, 10.386], [7.078, 2.808, 7.911], [5.336, 9.162, 10.574], [0.833, 3.877, 3.767], [6.073, 4.595, 2.123], [0.604, 6.93, 7.138], [3.349, 7.592, 5.747]]}}, "structure_relaxed_by_dft": {"cubic_cell_side_angstrom": 10.702, "positions_angstrom": {"O": [[3.937, 10.375, 3.379], [3.697, 6.816, 4.373], [4.546, 7.333, 6.775], [0.631, 8.22, 8.165], [6.328, 10.074, 6.163], [4.093, 5.102, 10.336], [1.102, 3.183, 5.17], [2.015, 7.574, 10.371], [4.366, 2.516, 9.875], [4.85, 4.818, 3.12], [0.739, 2.695, 2.651], [10.364, 1.354, 6.249], [2.537, 3.263, 0.944], [6.247, 5.704, 0.951], [2.205, 3.738, 9.118], [7.287, 7.183, 6.464], [8.722, 8.971, 5.084], [7.459, 4.432, 2.964], [0.767, 6.644, 1.688], [7.225, 4.14, 7.059], [4.337, 4.29, 7.059], [5.798, 1.831, 7.43], [8.955, 0.132, 0.248], [1.831, 0.619, 4.792], [3.301, 6.42, 1.833], [10.122, 4.622, 3.718], [10.083, 7.313, 10.288], [4.266, 0.961, 5.669], [8.437, 6.55, 4.125], [0.568, 9.692, 10.442], [2.085, 1.783, 7.149], [10.43, 3.196, 8.318], [6.822, 3.139, 9.478], [7.718, 0.056, 2.55], [5.757, 3.206, 1.292], [6.896, 1.526, 4.997], [9.097, 5.763, 1.572], [0.694, 5.595, 8.0], [1.888, 7.028, 6.2], [2.313, 8.836, 2.002], [10.331, 0.585, 8.733], [6.819, 9.226, 0.588], [9.944, 6.939, 6.268], [6.5, 1.003, 0.257], [4.78, 7.644, 0.072], [2.157, 4.809, 3.537], [4.298, 10.07, 0.719], [6.031, 6.299, 8.942], [2.34, 0.765, 1.726], [8.297, 1.778, 7.743], [5.477, 9.487, 9.02], [3.216, 9.193, 5.58], [0.149, 4.804, 10.456], [0.437, 1.637, 0.266]], "Sc": [[6.032, 8.529, 7.414], [7.924, 10.614, 4.455], [3.775, 2.619, 7.622], [5.84, 5.541, 7.1]], "Si": [[5.866, 0.921, 6.033], [0.637, 8.227, 9.772], [10.404, 0.344, 10.313], [1.205, 1.716, 5.832], [3.292, 10.616, 4.845], [3.242, 10.161, 1.922], [1.507, 2.078, 1.393], [8.589, 7.427, 5.499], [3.304, 3.729, 10.327], [0.656, 4.334, 8.974], [7.524, 10.635, 0.973], [3.483, 5.678, 3.252], [8.799, 5.35, 3.122], [10.348, 6.101, 0.637], [2.154, 7.396, 1.288], [5.907, 2.43, 10.6], [9.898, 1.77, 7.755], [5.336, 6.183, 10.385], [7.091, 2.821, 7.897], [5.35, 9.14, 10.578], [0.853, 3.883, 3.751], [6.097, 4.572, 2.102], [0.583, 6.952, 7.133], [3.325, 7.58, 5.747]]}}, "run_times": ["a learned potential's quench at 7 K/ps in LAMMPS, 4 melts to a run, 4 runs (399 to 401 atoms): 3,362 to 3,665 s each on 4 vCPUs (AMD EPYC).", "a learned potential's quench of 6 small cells in LAMMPS (79 atoms): 285 s on 4 vCPUs (AMD EPYC).", "r²SCAN relaxation, 6 runs (79 to 82 atoms): 41 to 97 s each on 16 vCPUs (AMD EPYC, Intel Xeon).", "r²SCAN single point, 6 runs (79 to 82 atoms): 6 to 11 s each on 16 vCPUs (AMD EPYC).", "HSE06 single point, 6 runs (79 to 82 atoms): 19 to 23 s each on 16 vCPUs (AMD EPYC, Intel Xeon)."]}